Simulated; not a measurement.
{"material": "Fm-3m VH₂(110) on P2₁/c La₂SiO₅(010)", "family": "metals on semiconductors and insulators", "design": {"substrate": "La2SiO5", "film": "VH2", "fit": 1}, "method": "One abrupt interface between two stoichiometric slabs in vacuum, at 0 K, with the film strained to the substrate. Indices are on the axes of each space group's standard setting. Each crystal was relaxed beforehand in r²SCAN+rVV10 in VASP. The learned potential PET-MAD ranked its faces and endings, and with D3 chose the arrangement, and but for magnetic metals and some other magnets set the film's thinning and inner displacements and each slab's far face, which DFT holds as they are. r²SCAN+rVV10 in our DFT code (PAW, 480 eV, dipole correction) relaxed up to 6 Å on each side of the interface, and the same atoms of each slab alone, for up to three pairs of endings. The values are those of the pair with the highest work of separation less the cost of its two cuts, which is the potential's less what the bare slabs gain in DFT. Band edges are those of the unstrained bulk crystals in HSE06, plus any spin–orbit shift from r²SCAN in VASP, lined up by the atoms' potentials in each slab's middle, and followed to the interface along any field there.", "check_against_measurements": {"summary": "The barriers were compared with published measurements on 249 pairs, whatever face was measured and with a pair's two barriers related by its measured gap, and were 0.45 eV off for electrons and 0.53 for holes (root mean square), with the largest misses on wide gaps. Their differences between two substrates under one metal beat predicting none, though for electrons only narrowly without the gaps of over 5 eV, but those between two metals on one substrate didn't: they were 0.44 eV off against 0.38, though 70% of those measured at 0.2 eV or more had the right sign. The works were compared with those of 62 pairs, mostly from liquid drops on ceramics or glass and then raised by 28% (the median by which the solid metals' calculated surface energies exceed their liquids' measured surface tensions), and were 0.76 J/m² too high on average, most of all on nitrides, SiC and diamond, and their differences were worse than predicting none (1.04 against 0.54 J/m²). The dipole is unchecked. Where two metals' barriers were calculated to differ by 0.65 eV or more, the measured difference was typically a third of that, so a ranking of metals is the calculation's, and may not hold in real contacts. The 25 electron barriers that were calculated at 0.6 eV or less, with 1.5 eV or more for holes, were 0.5 eV too low on average. About a fifth of the library was added after this comparison: most of its magnets, ordered alloys and semimetals, every crystal of over 24 atoms, and those with Pr, Nd or a noble gas. Eleven electron barriers with those metals, seven of them Cr's, were then 0.77 eV off, or 0.43 without Cr on BN, which was 2.2 eV too low. Three more were stopped unfinished.", "properties": {"electron barrier": {"bar": "missed, with an error in a change of substrate of 0.63 eV, against a bar of 0.40 and 1.31 for predicting no change", "least_change_taken_as_resolved": "0.65 eV"}, "hole barrier": {"bar": "missed, with an error in a change of substrate of 0.80 eV, against a bar of 0.40 and 1.71 for predicting no change", "least_change_taken_as_resolved": "0.8 eV"}}, "failed": {"a barrier's change between two metals on one substrate": "an error of 0.44 eV, against a bar of 0.40 and 0.38 for predicting no change", "work of separation": "an error in a change of 1.04 J/m², against a bar of 0.45 and 0.54 for predicting no change"}}, "known_limit": "Against measurements of liquid metals on crystals with a gap, this method's works of separation did worse than predicting no change. They are those of ideal, clean faces, and can be many times the measured ones, above all on diamond, SiC and nitrides.", "warnings": ["VH₂ is taken to have no magnetic order, and so has no spin here, whether or not r²SCAN would give it a moment.", "Only those faces of La₂SiO₅ that have small cells were tried, so it may have one of lower energy.", "Nothing tests how far the two crystals would react in time, or whether this interface could be grown. Other faces, endings or oxygen contents can give very different values."], "caution": "Some of these results are doubtful; see the notes after them.", "substrate": {"formula": "La2SiO5", "space_group": "P2_1/c", "lattice_lengths_A": [9.279, 7.502, 7.012], "face": "(010)", "cells_in_the_ending": 1, "outer_planes_before_relaxing": "O, La₂O₂ at 0.8 Å, SiO at 1.3 Å, O at 1.6 Å", "on_the_relaxed_bare_face": "each element's outermost atom lies at a depth of 0.0 Å for O, 0.9 Å for La and 1.2 Å for Si", "hse06_gap_eV": 6.24, "r2scan_rvv10_gap_without_spin_orbit_coupling_eV": 5.07, "spin_orbit_coupling_included": true, "bare_ionisation_energy_eV": 6.88, "bare_electron_affinity_eV": 0.64}, "film": {"formula": "VH2", "space_group": "Fm-3m", "lattice_lengths_A": [4.182, 4.182, 4.182], "face": "(110)", "cells_in_the_ending": 1, "outer_planes_before_relaxing": "VH₂, VH₂ at 1.5 Å, VH₂ at 3.0 Å", "on_the_relaxed_bare_face": "each element's outermost atom lies at a depth of 0.0 Å for H and 0.5 Å for V", "note": "The lattice lengths are the unstrained crystal's, and the bare levels the strained film's.", "bare_work_function_eV": 4.14}, "fit": "5 cells of VH₂(110) on 1 of La₂SiO₅(010), with [1-1-1] along [001], in 61.7 Å² and 185 atoms; the film is strained by +4.8% and −4.8% in the plane and −0.2% along its normal", "values": {"electron_barrier_eV": 1.9, "hole_barrier_eV": 4.34, "work_of_separation_J_per_m2": 1.4, "shortest_distance_across_A": 2.02, "interface_dipole_eV": 1.6}, "standard_errors": {}, "definitions": {"electron_barrier_eV": "The substrate's conduction edge less the Fermi level.", "hole_barrier_eV": "The Fermi level less the substrate's valence edge.", "work_of_separation_J_per_m2": "The energy to part the interface into two relaxed slabs, with the film still strained.", "shortest_distance_across_A": "The shortest distance between an atom of the substrate and one of the film.", "interface_dipole_eV": "How far joining raises the film's levels against the substrate's, from where a common vacuum level puts them."}, "search": ["the learned potential PET-MAD, with D3's dispersion, relaxed 32 placings, and has a work of separation of 1.32 J/m² for this one", "La₂SiO₅ ends, before relaxing and in one cell of its face, in O, La₂O₂ at 0.8 Å, SiO at 1.3 Å, O at 1.6 Å", "VH₂ ends, before relaxing and in one cell of its face, in VH₂, VH₂ at 1.5 Å, VH₂ at 3.0 Å"], "other_endings": [], "bonding": "shortest distance across 2.02 Å (V–O, the film's atom first); contacts within 1.17 times their covalent radii and 0.7 Å of both atoms' shortest: V–O 6.5 per nm² at 2.02–2.11 Å, H–La 6.5 per nm² at 2.36–2.46 Å", "structure": {"cell_A": [[7.012, 0.0, 0.0], [-2.962, 8.794, 0.0], [0.0, 0.0, 43.2]], "symbols": "O La O O La Si O O O O Si La O O La O O La O O La Si O O O O Si La O O La O O La O O La Si O O O O Si La O O La O O La O O La Si O O O O Si La O O La O O La O O La Si O O O O Si La O O La O V H H V H H V H H V H H V H H V H H V H H V H H V H H V H H V H H V H H V H H V H H V H H V H H V H H V H H V H H V H H V H H V H H V H H V H H V H H V H H V H H V H H V H H V H H V H H V H H V H H V H H V H H", "substrate_atoms": 80, "positions_from_the_learned_potential_A": [[-0.28, 3.74, 7.3], [0.92, 5.48, 8.35], [-0.18, 1.08, 8.09], [1.03, 7.81, 8.1], [-1.1, 8.63, 8.15], [-0.38, 2.65, 8.46], [-1.25, 6.3, 8.54], [3.27, 5.42, 8.89], [0.81, 3.13, 9.52], [5.29, 2.62, 9.46], [4.55, 6.11, 9.61], [5.16, 0.14, 9.78], [2.8, 0.94, 9.91], [4.35, 7.7, 10.02], [3.1, 3.39, 10.3], [4.91, 5.21, 10.91], [1.33, 5.25, 10.94], [-0.47, 3.4, 11.66], [0.95, 7.77, 11.8], [6.35, 1.0, 11.83], [1.57, 0.08, 11.85], [1.12, 6.2, 12.22], [1.72, 2.57, 12.28], [4.19, 3.19, 12.54], [-0.13, 5.59, 13.08], [2.35, 6.22, 13.33], [2.91, 2.63, 13.38], [2.44, 8.69, 13.73], [-2.3, 7.8, 13.75], [3.11, 1.05, 13.79], [4.55, 5.37, 13.95], [2.68, 3.58, 14.66], [-0.83, 3.58, 14.69], [1.04, 5.37, 15.4], [6.62, 1.05, 15.56], [1.2, 7.8, 15.6], [-1.06, 8.69, 15.62], [-0.59, 2.63, 15.97], [-1.16, 6.22, 16.02], [3.38, 5.59, 16.27], [0.67, 3.2, 16.83], [5.21, 2.58, 17.08], [4.64, 6.17, 17.14], [5.11, 0.1, 17.49], [2.85, 0.99, 17.5], [-2.57, 7.74, 17.54], [3.01, 3.42, 17.7], [4.88, 5.21, 18.41], [1.37, 5.21, 18.45], [-0.5, 3.42, 19.15], [0.94, 7.74, 19.31], [6.35, 0.99, 19.35], [1.61, 0.1, 19.37], [1.13, 6.17, 19.72], [1.7, 2.58, 19.77], [4.18, 3.2, 20.02], [-0.09, 5.53, 20.62], [2.35, 6.23, 20.79], [2.92, 2.66, 20.89], [2.45, 8.68, 21.26], [-2.24, 7.82, 21.24], [3.1, 1.13, 21.4], [4.54, 5.42, 21.36], [2.74, 3.7, 22.13], [5.82, 3.47, 22.55], [1.0, 5.36, 22.86], [6.52, 0.94, 23.18], [1.0, 7.76, 23.02], [-1.09, 8.65, 23.19], [-0.58, 2.51, 23.69], [-1.23, 6.06, 23.52], [3.26, 6.48, 23.37], [0.89, 3.06, 24.08], [5.49, 2.31, 25.04], [4.46, 6.23, 24.44], [2.28, 8.46, 24.92], [3.12, 0.71, 25.14], [-2.3, 7.66, 25.19], [3.12, 3.0, 24.81], [3.91, 5.07, 25.39], [3.21, 0.66, 35.44], [1.45, 0.62, 35.9], [0.17, 2.47, 35.89], [0.81, 1.55, 34.37], [1.3, 3.22, 34.25], [2.54, 1.63, 34.25], [3.21, 0.67, 32.85], [1.41, 0.69, 32.86], [0.21, 2.4, 32.85], [0.81, 1.54, 31.4], [1.24, 3.31, 31.4], [2.59, 1.54, 31.4], [3.21, 0.68, 29.97], [1.4, 0.69, 29.9], [0.21, 2.4, 29.91], [0.77, 1.57, 28.35], [1.31, 3.26, 28.53], [2.57, 1.54, 28.48], [3.06, 0.58, 27.09], [1.3, 0.68, 26.85], [0.4, 2.57, 26.84], [0.62, 4.18, 35.44], [-1.14, 4.14, 35.9], [4.6, 5.98, 35.89], [5.24, 5.06, 34.37], [-1.29, 6.74, 34.25], [-0.05, 5.15, 34.25], [0.62, 4.18, 32.85], [-1.18, 4.21, 32.86], [4.63, 5.92, 32.85], [5.24, 5.06, 31.4], [-1.35, 6.83, 31.4], [0.01, 5.06, 31.4], [0.64, 4.18, 29.92], [-1.14, 4.17, 29.96], [4.63, 5.94, 29.95], [5.27, 5.08, 28.5], [-1.32, 6.83, 28.55], [0.01, 5.16, 28.54], [0.78, 4.34, 27.24], [-1.04, 4.31, 26.92], [4.68, 6.0, 27.15], [-1.96, 7.7, 35.44], [3.29, 7.65, 35.9], [4.97, 0.71, 35.89], [2.65, 8.58, 34.37], [6.1, 1.47, 34.25], [-2.63, 8.66, 34.25], [-1.96, 7.7, 32.85], [3.25, 7.73, 32.86], [5.01, 0.64, 32.85], [2.65, 8.58, 31.4], [6.04, 1.55, 31.4], [-2.58, 8.58, 31.4], [-1.98, 7.71, 29.96], [3.24, 7.69, 29.92], [4.99, 0.65, 29.92], [2.6, 8.52, 28.43], [6.01, 1.51, 28.48], [-2.63, 8.57, 28.51], [-1.93, 7.72, 27.18], [3.2, 7.56, 27.01], [4.94, 0.68, 27.03], [5.42, 2.42, 35.44], [3.66, 2.38, 35.9], [2.39, 4.23, 35.89], [3.03, 3.31, 34.37], [3.51, 4.98, 34.25], [4.75, 3.39, 34.25], [5.42, 2.42, 32.85], [3.62, 2.45, 32.86], [2.42, 4.16, 32.85], [3.02, 3.3, 31.4], [3.45, 5.07, 31.4], [4.81, 3.3, 31.4], [5.44, 2.42, 29.94], [3.65, 2.42, 29.94], [2.43, 4.16, 29.92], [3.09, 3.26, 28.45], [3.51, 5.0, 28.5], [4.88, 3.3, 28.45], [5.65, 2.51, 27.08], [3.75, 2.36, 27.01], [2.44, 3.94, 26.9], [2.84, 5.94, 35.44], [1.08, 5.9, 35.9], [-0.2, 7.74, 35.89], [0.44, 6.82, 34.37], [0.92, 8.5, 34.25], [2.17, 6.9, 34.25], [2.84, 5.94, 32.85], [1.04, 5.97, 32.86], [-0.17, 7.67, 32.85], [0.44, 6.82, 31.4], [0.87, 8.59, 31.4], [2.22, 6.82, 31.4], [2.84, 5.93, 29.91], [1.05, 5.97, 29.94], [-0.19, 7.71, 29.95], [0.45, 6.86, 28.46], [0.84, 8.6, 28.49], [2.2, 6.75, 28.4], [2.75, 5.68, 27.05], [1.35, 5.6, 25.9], [-0.15, 7.59, 26.86]], "relaxed_positions_A": [[-0.28, 3.74, 7.3], [0.92, 5.48, 8.35], [-0.18, 1.08, 8.09], [1.03, 7.81, 8.1], [-1.1, 8.63, 8.15], [-0.38, 2.65, 8.46], [-1.25, 6.3, 8.54], [3.27, 5.42, 8.89], [0.81, 3.13, 9.52], [5.29, 2.62, 9.46], [4.55, 6.11, 9.61], [5.16, 0.14, 9.78], [2.8, 0.94, 9.91], [4.35, 7.7, 10.02], [3.1, 3.39, 10.3], [4.91, 5.21, 10.91], [1.33, 5.25, 10.94], [-0.47, 3.4, 11.66], [0.95, 7.77, 11.8], [6.35, 1.0, 11.83], [1.57, 0.08, 11.85], [1.12, 6.2, 12.22], [1.72, 2.57, 12.28], [4.19, 3.19, 12.54], [-0.13, 5.59, 13.08], [2.35, 6.22, 13.33], [2.91, 2.63, 13.38], [2.44, 8.69, 13.73], [-2.3, 7.8, 13.75], [3.11, 1.05, 13.79], [4.55, 5.37, 13.95], [2.68, 3.58, 14.66], [-0.83, 3.58, 14.69], [1.04, 5.37, 15.4], [6.62, 1.05, 15.56], [1.2, 7.8, 15.6], [-1.06, 8.69, 15.62], [-0.59, 2.63, 15.97], [-1.16, 6.22, 16.02], [3.38, 5.59, 16.27], [0.67, 3.2, 16.83], [5.21, 2.58, 17.08], [4.64, 6.17, 17.14], [5.11, 0.1, 17.49], [2.85, 0.99, 17.5], [-2.57, 7.74, 17.54], [3.01, 3.42, 17.7], [4.88, 5.21, 18.41], [1.37, 5.21, 18.45], [-0.5, 3.42, 19.15], [0.94, 7.74, 19.31], [6.35, 0.99, 19.35], [1.61, 0.1, 19.37], [1.13, 6.17, 19.72], [1.7, 2.58, 19.77], [4.18, 3.2, 20.02], [-0.1, 5.51, 20.6], [2.35, 6.23, 20.8], [2.92, 2.66, 20.9], [2.44, 8.66, 21.29], [-2.24, 7.85, 21.24], [3.1, 1.12, 21.4], [4.53, 5.42, 21.39], [2.76, 3.71, 22.13], [5.86, 3.49, 22.55], [0.99, 5.33, 22.87], [6.47, 0.92, 23.18], [1.01, 7.76, 23.06], [-1.08, 8.7, 23.22], [-0.57, 2.5, 23.68], [-1.23, 6.1, 23.5], [3.23, 6.38, 23.41], [0.95, 2.96, 24.0], [5.52, 2.36, 25.06], [4.47, 6.24, 24.45], [2.26, 8.48, 24.99], [3.15, 0.77, 25.14], [-2.32, 7.69, 25.18], [3.11, 3.06, 24.9], [4.03, 5.11, 25.48], [3.31, 0.73, 35.55], [1.55, 0.69, 36.01], [0.27, 2.54, 36.01], [0.91, 1.62, 34.48], [1.4, 3.29, 34.36], [2.64, 1.7, 34.36], [3.31, 0.74, 32.96], [1.51, 0.76, 32.97], [0.31, 2.47, 32.97], [0.91, 1.61, 31.51], [1.34, 3.38, 31.51], [2.69, 1.61, 31.51], [3.31, 0.75, 30.05], [1.49, 0.77, 29.99], [0.32, 2.45, 29.98], [0.88, 1.59, 28.38], [1.37, 3.34, 28.59], [2.67, 1.62, 28.55], [3.0, 0.54, 27.15], [1.28, 0.78, 26.76], [0.53, 2.64, 26.64], [0.72, 4.25, 35.55], [-1.04, 4.21, 36.01], [4.7, 6.05, 36.01], [5.33, 5.13, 34.48], [-1.19, 6.81, 34.36], [0.05, 5.22, 34.36], [0.72, 4.25, 32.96], [-1.08, 4.28, 32.97], [4.73, 5.99, 32.97], [5.33, 5.13, 31.51], [-1.25, 6.9, 31.51], [0.1, 5.13, 31.51], [0.72, 4.26, 30.03], [-1.06, 4.24, 30.05], [4.73, 5.99, 30.02], [5.4, 5.09, 28.55], [-1.27, 6.91, 28.58], [0.15, 5.24, 28.58], [0.74, 4.29, 27.27], [-0.98, 4.49, 26.82], [4.69, 6.08, 27.28], [-1.87, 7.77, 35.55], [3.39, 7.72, 36.01], [5.07, 0.78, 36.01], [2.75, 8.65, 34.48], [6.19, 1.54, 34.36], [-2.54, 8.73, 34.36], [-1.87, 7.77, 32.96], [3.34, 7.8, 32.97], [5.11, 0.71, 32.97], [2.75, 8.65, 31.51], [6.14, 1.62, 31.51], [-2.48, 8.65, 31.51], [-1.88, 7.77, 30.07], [3.35, 7.77, 30.02], [5.1, 0.71, 30.01], [2.7, 8.58, 28.54], [6.1, 1.6, 28.49], [-2.53, 8.63, 28.59], [-1.85, 7.84, 27.17], [3.26, 7.61, 27.07], [4.95, 0.71, 27.11], [5.52, 2.49, 35.55], [3.76, 2.45, 36.01], [2.48, 4.3, 36.01], [3.12, 3.38, 34.48], [3.61, 5.05, 34.36], [4.85, 3.46, 34.36], [5.52, 2.49, 32.96], [3.72, 2.52, 32.97], [2.52, 4.23, 32.97], [3.12, 3.37, 31.51], [3.55, 5.14, 31.51], [4.9, 3.37, 31.51], [5.53, 2.47, 30.03], [3.75, 2.51, 30.02], [2.51, 4.24, 30.03], [3.15, 3.39, 28.55], [3.62, 5.1, 28.61], [4.96, 3.36, 28.53], [5.83, 2.72, 27.09], [3.84, 2.46, 27.11], [2.47, 3.97, 26.97], [2.93, 6.01, 35.55], [1.17, 5.96, 36.01], [-0.1, 7.81, 36.01], [0.54, 6.89, 34.48], [1.02, 8.57, 34.36], [2.26, 6.97, 34.36], [2.93, 6.01, 32.96], [1.13, 6.04, 32.97], [-0.07, 7.74, 32.97], [0.53, 6.89, 31.51], [0.96, 8.66, 31.51], [2.32, 6.89, 31.51], [2.93, 6.01, 30.02], [1.13, 6.07, 30.0], [-0.08, 7.76, 30.02], [0.5, 7.0, 28.46], [0.92, 8.71, 28.56], [2.28, 6.78, 28.48], [2.85, 5.69, 27.13], [1.4, 5.57, 25.97], [-0.07, 7.57, 26.77]], "largest_force_eV_per_A": 0.07}, "notes_on_the_results": {"warnings": ["The joined cell has rearranged, moving an atom of H in VH₂ by 1.2 Å, and another search could end elsewhere."]}, "run_times": ["structure search with the learned potential PET-MAD and D3 (185 atoms): 581 s on 16 vCPUs (AMD EPYC).", "r²SCAN+rVV10 potentials and edges of a bulk crystal in our DFT code (32 atoms): 19 s on 16 vCPUs (Intel Xeon).", "HSE06 band edges of a bulk crystal in our DFT code (32 atoms): 12 s on 60 vCPUs (AMD EPYC).", "r²SCAN+rVV10 relaxation of a slab in our DFT code, 3 runs (80 to 185 atoms): 81 to 730 s each on 16 vCPUs (AMD EPYC).", "r²SCAN+rVV10 single point of a slab in our DFT code, 3 runs (80 to 185 atoms): 55 to 405 s each on 16 vCPUs (AMD EPYC)."]}